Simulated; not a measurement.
{"series": "Wet etching by peracetic acid with HF, as an oxidant, with 3 further water molecules: Si–SiH₃, with OH or F on the centre", "what_changes": "the number of F groups on the centre", "about": "These values are gathered from the members' own records, and the series may have further members that aren't given here. A pair of members is compared in the methods that have both. The methods disagree on it if two put it in opposite orders, each by more than any stated margin, and it's otherwise too close to tell if one is within that margin. Signs are counted likewise. A percentage is null where the mean size is within the margin. Agreement between methods doesn't show that they're right.", "quantities": [{"quantity": "the free-energy barrier at 25 °C, in kJ/mol, as the largest rise from the separate reactants, their complex or an intermediate", "methods_and_checks": ["Each cluster is a free molecule, whose name gives the bond that breaks after a dash, or as atoms 1 and 2 of its SMILES, and one step's rate isn't a film's etch rate. The functionals' values are def2-TZVPD single points by PySCF 2.15.1, in SMD water unless another continuum is named, on B3LYP-D4's structures, which a learned potential proposed, and with B3LYP-D4's vibrations. Any CCSD(T) is Psi4 1.11's DLPNO, with MP2's correction to the basis limit and ωB97M-V's solvation. The separate reactants are the cluster alone, and the etchant with its waters, each at 1 mol/L but for water, which is pure. Every method's barrier is along the path whose top is the lowest found by ωB97M-V, though it may start from a minimum beside that path, and every method's highest free energy is on that same path, which needn't be the lowest by the other methods. These calculations missed their check against measurements. ωB97M-V's barriers are 13 kJ/mol (17%) off on average for molecules in water, and order 49 of 53 clearly different pairs rightly, but its differences are about as far off as the measured ones are large. Against films' etch rates it's 27 kJ/mol (30%) off for Si, Ge and their compounds, and 44 (54%) too low for metals' oxides. It orders only 24 of 35 clear pairs of films rightly, and wrongly makes nitride faster than silica in dilute HF, and Ge slower than Si in H₂O₂.", "In our oxidations by peroxides, ωB97M-V is on average 14 kJ/mol (about 12% of the barrier) above CCSD(T) at 100 highest saddles whose O–O is over 1.7 Å, by up to 49, but on average level with it at 292 shorter ones. So a barrier with a long O–O is probably too high, and its choice between two mechanisms with unlike O–O lengths is unreliable.", "The products' complex is the lowest oxidised form that was found, which may lie further steps beyond the last saddle.", "The etchant's parts start together, and the cost of bringing them together from a dilute bath is left out."], "members": [{"member": "Si(OH)₃–SiH₃", "note": "Oxidation in several steps. Its zero leaves out the coming together of C₂H₄O₃ and HF from a dilute bath, whose free energy is +7 kJ/mol by ωB97M-V at 1 mol/L, from three waters round each.", "ωB97M-V": 81.6, "PBE0-D3(BJ)": 68.3, "r²SCAN-D4": 56.4, "LC-ωPBE-D3(BJ)": 93.3, "ωB97M-V in C-PCM": 86.5}, {"member": "SiF₃–SiH₃", "note": "Oxidation in several steps. Its zero leaves out the coming together of C₂H₄O₃ and HF from a dilute bath, whose free energy is +7 kJ/mol by ωB97M-V at 1 mol/L, from three waters round each.", "ωB97M-V": 50.8, "PBE0-D3(BJ)": 38.9, "r²SCAN-D4": 21.8, "LC-ωPBE-D3(BJ)": 67.1, "ωB97M-V in C-PCM": 60.1}], "agreement": {"margin": 4.0, "all methods": {"on_each_member's_sign": {"agree": 2, "disagree": 0}, "on_each_pair's_order": {"agree": 1, "disagree": 0}}, "PBE0-D3(BJ) against ωB97M-V": {"on_each_member's_sign": {"agree": 2, "disagree": 0}, "on_each_pair's_order": {"agree": 1, "disagree": 0}, "mean_difference": -12.6, "mean_absolute_difference_as_percent_of_the_mean_size": 19.0, "mean_absolute_difference_in_changes_between_members_as_percent_of_their_mean_size": 4.5}, "r²SCAN-D4 against ωB97M-V": {"on_each_member's_sign": {"agree": 2, "disagree": 0}, "on_each_pair's_order": {"agree": 1, "disagree": 0}, "mean_difference": -27.1, "mean_absolute_difference_as_percent_of_the_mean_size": 40.9, "mean_absolute_difference_in_changes_between_members_as_percent_of_their_mean_size": 12.3}, "LC-ωPBE-D3(BJ) against ωB97M-V": {"on_each_member's_sign": {"agree": 2, "disagree": 0}, "on_each_pair's_order": {"agree": 1, "disagree": 0}, "mean_difference": 14.0, "mean_absolute_difference_as_percent_of_the_mean_size": 21.1, "mean_absolute_difference_in_changes_between_members_as_percent_of_their_mean_size": 14.9}, "ωB97M-V in C-PCM against ωB97M-V": {"on_each_member's_sign": {"agree": 2, "disagree": 0}, "on_each_pair's_order": {"agree": 1, "disagree": 0}, "mean_difference": 7.1, "mean_absolute_difference_as_percent_of_the_mean_size": 10.7, "mean_absolute_difference_in_changes_between_members_as_percent_of_their_mean_size": 14.3}}}, {"quantity": "the path's highest free energy above the separate reactants at 25 °C, in kJ/mol", "methods_and_checks": ["Each cluster is a free molecule, whose name gives the bond that breaks after a dash, or as atoms 1 and 2 of its SMILES, and one step's rate isn't a film's etch rate. The functionals' values are def2-TZVPD single points by PySCF 2.15.1, in SMD water unless another continuum is named, on B3LYP-D4's structures, which a learned potential proposed, and with B3LYP-D4's vibrations. Any CCSD(T) is Psi4 1.11's DLPNO, with MP2's correction to the basis limit and ωB97M-V's solvation. The separate reactants are the cluster alone, and the etchant with its waters, each at 1 mol/L but for water, which is pure. Every method's barrier is along the path whose top is the lowest found by ωB97M-V, though it may start from a minimum beside that path, and every method's highest free energy is on that same path, which needn't be the lowest by the other methods. These calculations missed their check against measurements. ωB97M-V's barriers are 13 kJ/mol (17%) off on average for molecules in water, and order 49 of 53 clearly different pairs rightly, but its differences are about as far off as the measured ones are large. Against films' etch rates it's 27 kJ/mol (30%) off for Si, Ge and their compounds, and 44 (54%) too low for metals' oxides. It orders only 24 of 35 clear pairs of films rightly, and wrongly makes nitride faster than silica in dilute HF, and Ge slower than Si in H₂O₂.", "In our oxidations by peroxides, ωB97M-V is on average 14 kJ/mol (about 12% of the barrier) above CCSD(T) at 100 highest saddles whose O–O is over 1.7 Å, by up to 49, but on average level with it at 292 shorter ones. So a barrier with a long O–O is probably too high, and its choice between two mechanisms with unlike O–O lengths is unreliable.", "The products' complex is the lowest oxidised form that was found, which may lie further steps beyond the last saddle.", "The etchant's parts start together, and the cost of bringing them together from a dilute bath is left out."], "members": [{"member": "Si(OH)₃–SiH₃", "ωB97M-V": 81.6, "PBE0-D3(BJ)": 68.3, "r²SCAN-D4": 56.4, "LC-ωPBE-D3(BJ)": 93.3, "ωB97M-V in C-PCM": 86.5}, {"member": "SiF₃–SiH₃", "ωB97M-V": 50.8, "PBE0-D3(BJ)": 38.9, "r²SCAN-D4": 21.6, "LC-ωPBE-D3(BJ)": 67.1, "ωB97M-V in C-PCM": 60.1}], "agreement": {"margin": 4.0, "all methods": {"on_each_member's_sign": {"agree": 2, "disagree": 0}, "on_each_pair's_order": {"agree": 1, "disagree": 0}}, "PBE0-D3(BJ) against ωB97M-V": {"on_each_member's_sign": {"agree": 2, "disagree": 0}, "on_each_pair's_order": {"agree": 1, "disagree": 0}, "mean_difference": -12.6, "mean_absolute_difference_as_percent_of_the_mean_size": 19.0, "mean_absolute_difference_in_changes_between_members_as_percent_of_their_mean_size": 4.5}, "r²SCAN-D4 against ωB97M-V": {"on_each_member's_sign": {"agree": 2, "disagree": 0}, "on_each_pair's_order": {"agree": 1, "disagree": 0}, "mean_difference": -27.2, "mean_absolute_difference_as_percent_of_the_mean_size": 41.1, "mean_absolute_difference_in_changes_between_members_as_percent_of_their_mean_size": 13.0}, "LC-ωPBE-D3(BJ) against ωB97M-V": {"on_each_member's_sign": {"agree": 2, "disagree": 0}, "on_each_pair's_order": {"agree": 1, "disagree": 0}, "mean_difference": 14.0, "mean_absolute_difference_as_percent_of_the_mean_size": 21.1, "mean_absolute_difference_in_changes_between_members_as_percent_of_their_mean_size": 14.9}, "ωB97M-V in C-PCM against ωB97M-V": {"on_each_member's_sign": {"agree": 2, "disagree": 0}, "on_each_pair's_order": {"agree": 1, "disagree": 0}, "mean_difference": 7.1, "mean_absolute_difference_as_percent_of_the_mean_size": 10.7, "mean_absolute_difference_in_changes_between_members_as_percent_of_their_mean_size": 14.3}}}]}